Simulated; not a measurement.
{"formula": "FrOH·H2O", "space_group": "Amm2", "property": "Bader charges", "method": {"name": "r²SCAN, with Bader's analysis of the density", "program": "our DFT code", "known_error": "In our tests on over 100 crystals, our DFT code's and VASP's mean charges of an element differed by 0.01 e in the median, and by about 0.3 e at most, in perchlorates, where our DFT code's match a calculation with all the electrons."}, "notes": ["Sites are numbered by element in the order of the structure's list, and are given only where an element's atoms differ by 0.05 e or more.", "A Bader charge is not an oxidation state: in a salt it's usually smaller, and in an alloy it also counts how the atoms share the space.", "Our own script averages the atoms' charges, and gives any maximum of the density on a bond between two like atoms of a non-metal or metalloid to those atoms.", "The values leave out spin–orbit coupling.", "The remaining notes are on the crystal's structure and ground state.", "Nearly all the compounds of Fr from which the hull is built are copies of like elements' compounds, so a missing competing phase is likelier than usual.", "The gap in r²SCAN is typically 20 to 30% too narrow, by our tests."], "structure": {"cell": {"a": 4.381, "b": 4.485, "c": 8.214}, "sites": [["Fr", "2a", 0, 0, 0], ["O", "2b", 0.5, 0, 0.3021], ["O", "2b", 0.5, 0, 0.6497], ["H", "2b", 0.5, 0, 0.42], ["H", "4e", 0.5, 0.1859, 0.7205]], "relaxed_in": "r²SCAN", "starting_structure": "a guess, made by putting other elements into another crystal's structure, with its cell estimated from like compounds, by learned potentials and a fit to DFT's volumes"}, "values": {"mean_charges_e": {"Fr": 0.9, "O": -1.36, "H": 0.61}, "charges_of_unlike_sites_e": {"H1": 0.57, "H2": 0.63}, "mean_basin_volumes_Å3": {"Fr": 39.6, "O": 18.2, "H": 1.6}}, "ground_state": {"method": "r²SCAN", "program": "our DFT code", "energy_above_hull_meV_per_atom": 0, "magnetic_order": "none"}, "run_times": {"this_property": ["Our DFT code, r²SCAN single point with Bader charges (6 atoms, 432 k-points): 8 s on 4 vCPUs (AMD EPYC)."]}}